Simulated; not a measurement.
{"material": "P6₃mc InN(10-10) on Pm-3m SrTiO₃(100)", "family": "junctions of semiconductors and insulators", "design": {"substrate": "SrTiO3", "film": "InN", "fit": 1}, "method": "One abrupt interface between two stoichiometric slabs in vacuum, at 0 K, with the film strained to the substrate. Each crystal was relaxed beforehand in r²SCAN+rVV10 in VASP. The learned potential PET-MAD ranked its faces and endings, and with D3 chose the arrangement, and but for a ferromagnet set the film's thinning and inner displacements and each slab's far face, which DFT holds as they are. r²SCAN+rVV10 in our DFT code (PAW, 480 eV, dipole correction) relaxed up to 6 Å on each side of the interface, and the same atoms of each slab alone, for up to three pairs of endings. The values are those of the pair with the highest work of separation less what its two cuts cost in the potential. Band edges are those of the unstrained bulk crystals in HSE06, plus any spin–orbit shift from r²SCAN in VASP, lined up by the atoms' potentials in each slab's middle, and followed to the interface along any field there.", "check_against_measurements": {"summary": "The valence offsets were compared with published measurements on 103 pairs, whatever face was measured, and the conduction offsets on 40, many of them derived from measured gaps. They were 0.91 and 0.93 eV off (root mean square). Half of the valence offsets were within 0.38 eV, but 19 missed by over 1 eV, and the worst by 3.9 eV. Sorted afterwards, those with a face that is said to be made neutral by a partly filled plane, or with a warning of a field, did no better than predicting no change, and those with a gap of over 6 eV were about 1.2 eV off. The work and the dipole are unchecked. About a fifth of the library was added after this comparison: most of its magnets, ordered alloys and semimetals, every crystal of over 24 atoms, and those with Pr, Nd or a noble gas.", "properties": {"valence offset": {"bar": "missed, with a mean error in a change of 0.92 eV, against a bar of 0.35 and 1.76 for predicting no change", "least_change_taken_as_resolved": "0.95 eV"}, "conduction offset": {"bar": "missed, with a mean error in a change of 0.70 eV, against a bar of 0.35 and 1.42 for predicting no change", "least_change_taken_as_resolved": "0.95 eV"}}}, "warnings": ["Nothing tests whether the two crystals would react, or whether this interface could be grown. Other faces, endings or oxygen contents can give very different values."], "caution": "Some of these results are doubtful; see the notes after them.", "substrate": {"formula": "SrTiO3", "space_group": "Pm-3m", "lattice_lengths_A": [3.902, 3.902, 3.902], "face": "(100)", "cells_in_the_ending": 1, "outer_planes_before_relaxing": "TiO₂, SrO at 2.0 Å", "hse06_gap_eV": 3.34, "spin_orbit_coupling_included": true, "bare_ionisation_energy_eV": 7.15, "bare_electron_affinity_eV": 3.81}, "film": {"formula": "InN", "space_group": "P6_3mc", "lattice_lengths_A": [3.54, 3.54, 5.723], "face": "(10-10)", "cells_in_the_ending": 1, "outer_planes_before_relaxing": "InN, InN at 1.0 Å", "hse06_gap_eV": 0.68, "spin_orbit_coupling_included": true, "bare_ionisation_energy_eV": 5.79, "bare_electron_affinity_eV": 5.1}, "fit": "3 cells of InN(10-10) on 4 of SrTiO₃(100), with [0001] along [011], in 60.9 Å² and 196 atoms; the film is strained by +3.9% and −3.6% in the plane and −0.4% along its normal", "values": {"valence_offset_eV": 0.69, "conduction_offset_eV": -1.96, "work_of_separation_J_per_m2": 1.48, "shortest_distance_across_A": 1.95, "interface_dipole_eV": -0.67, "alignment": "straddling (type I), with the lower conduction edge in InN and the higher valence edge in InN"}, "standard_errors": {}, "definitions": {"valence_offset_eV": "The film's valence edge less the substrate's.", "conduction_offset_eV": "The film's conduction edge less the substrate's.", "work_of_separation_J_per_m2": "The energy to part the interface into two relaxed slabs, with the film still strained.", "shortest_distance_across_A": "The shortest distance between an atom of the substrate and one of the film.", "interface_dipole_eV": "How far joining raises the film's levels against the substrate's, from where a common vacuum level puts them."}, "search": ["the learned potential PET-MAD, with D3's dispersion, relaxed 32 placings of 2 pairs of endings, and has a work of separation of 1.41 J/m² for this one", "SrTiO₃ ends, before relaxing and in one cell of its face, in TiO₂, SrO at 2.0 Å", "InN ends, before relaxing and in one cell of its face, in InN, InN at 1.0 Å"], "other_endings": ["in the same DFT with SrTiO₃ ending in SrO, TiO₂ at 2.0 Å, which ranks 0.48 J/m² behind: valence offset +0.90 eV, conduction offset −1.75 eV, dipole +2.10 eV and work of separation 1.01 J/m²"], "bonding": "shortest distance across 1.95 Å (N–Ti, the film's atom first); contacts within 1.17 times their covalent radii and 0.7 Å of both atoms' shortest: N–Ti 4.9 per nm² at 1.95–2.26 Å, In–O 4.9 per nm² at 2.04–2.18 Å", "structure": {"cell_A": [[3.902, 3.902, 0.0], [-7.804, 7.804, 0.0], [0.0, 0.0, 56.0]], "symbols": "Sr O Ti O O Sr O Ti O O Sr O Ti O O Sr O Ti O O Sr O Ti O O Sr O Ti O O Sr O Ti O O Sr O Ti O O Sr O Ti O O Sr O Ti O O Sr O Ti O O Sr O Ti O O Sr O Ti O O Sr O Ti O O Sr O Ti O O Sr O Ti O O Sr O Ti O O Sr O Ti O O Sr O Ti O O Sr O Ti O O In N In N In N In N In N In N In N In N In N In N In N In N In N In N In N In N In N In N In N In N In N In N In N In N In N In N In N In N In N In N In N In N In N In N In N In N In N In N In N In N In N In N In N In N In N In N In N In N", "substrate_atoms": 100, "positions_from_the_learned_potential_A": [[-3.9, 3.9, 7.07], [-1.95, 5.85, 6.87], [-1.95, 5.85, 8.77], [-3.9, 5.85, 8.81], [-1.95, 3.9, 8.81], [-3.9, 3.9, 10.82], [-1.95, 5.85, 10.78], [-1.95, 5.85, 12.71], [-3.9, 5.85, 12.71], [-1.95, 3.9, 12.71], [-3.9, 3.9, 14.66], [-1.95, 5.85, 14.66], [-1.95, 5.85, 16.61], [-3.9, 5.85, 16.61], [-1.95, 3.9, 16.61], [-3.9, 3.9, 18.57], [-1.95, 5.85, 18.57], [-1.94, 5.88, 20.55], [-3.87, 5.81, 20.59], [-1.94, 3.85, 20.57], [-0.18, 7.95, 22.64], [-1.78, 5.81, 22.57], [-1.79, 5.56, 24.56], [-3.71, 5.98, 24.34], [-2.29, 3.57, 24.36], [-3.9, 7.81, 7.07], [-1.95, 9.75, 6.87], [-5.85, 5.85, 8.77], [-3.9, 9.75, 8.81], [-1.95, 7.8, 8.81], [-3.9, 7.8, 10.82], [-1.95, 9.75, 10.78], [-1.95, 9.76, 12.71], [-3.9, 9.76, 12.71], [-1.95, 7.8, 12.71], [-3.9, 7.8, 14.66], [-1.95, 9.76, 14.66], [-1.95, 9.76, 16.61], [-3.9, 9.76, 16.61], [-1.95, 7.8, 16.61], [-3.9, 7.8, 18.57], [-1.95, 9.76, 18.57], [-5.83, 5.91, 20.59], [-3.89, 9.85, 20.47], [-1.98, 7.77, 20.54], [-3.82, 7.89, 22.43], [-2.04, 9.73, 22.41], [-5.06, 6.78, 25.22], [-2.7, 9.83, 25.21], [-1.31, 7.22, 25.03], [-7.8, 7.81, 7.07], [-5.86, 9.75, 6.87], [1.95, 1.95, 8.77], [-0.0, 1.95, 8.81], [-5.85, 7.8, 8.81], [-7.8, 7.8, 10.82], [-5.85, 9.75, 10.78], [-5.85, 9.76, 12.71], [0.0, 1.95, 12.71], [-5.85, 7.8, 12.71], [0.0, 0.0, 14.66], [-5.85, 9.76, 14.66], [-5.85, 9.76, 16.61], [0.0, 1.95, 16.61], [-5.85, 7.8, 16.61], [0.0, 0.0, 18.57], [-5.85, 9.76, 18.57], [2.0, 2.01, 20.59], [-0.03, 1.84, 20.59], [-5.74, 7.84, 20.6], [-7.66, 7.75, 22.55], [2.06, 2.24, 22.47], [1.55, 2.19, 24.7], [-0.08, 2.06, 24.07], [-5.43, 8.36, 24.39], [0.0, 3.9, 7.07], [1.95, 5.85, 6.87], [-1.95, 1.95, 8.77], [-0.0, 5.85, 8.81], [1.95, 3.9, 8.81], [0.0, 3.9, 10.82], [1.95, 5.85, 10.78], [1.95, 5.85, 12.71], [0.0, 5.85, 12.71], [1.95, 3.9, 12.71], [0.0, 3.9, 14.66], [1.95, 5.85, 14.66], [1.95, 5.85, 16.61], [0.0, 5.85, 16.61], [1.95, 3.9, 16.61], [0.0, 3.9, 18.57], [1.95, 5.85, 18.57], [1.93, 5.83, 20.44], [-0.02, 5.85, 20.44], [1.84, 3.9, 20.35], [-0.08, 3.85, 22.26], [1.8, 5.55, 22.42], [1.83, 5.71, 24.18], [0.13, 5.07, 24.53], [2.51, 3.83, 24.79], [0.39, 1.8, 48.9], [2.86, 4.27, 49.13], [-4.05, 10.38, 48.25], [-5.57, 8.85, 48.18], [-0.82, 3.2, 46.06], [1.56, 5.58, 46.11], [2.45, 3.87, 45.14], [0.92, 2.34, 45.14], [0.49, 1.91, 43.07], [2.86, 4.28, 43.06], [-4.07, 10.36, 42.08], [-5.59, 8.83, 42.09], [-0.81, 3.21, 40.01], [1.56, 5.58, 40.0], [2.44, 3.86, 39.02], [0.91, 2.33, 39.04], [0.49, 1.91, 36.96], [2.86, 4.28, 36.95], [-4.07, 10.36, 35.97], [-5.59, 8.83, 35.98], [-0.81, 3.21, 33.91], [1.56, 5.58, 33.9], [2.44, 3.86, 32.92], [0.91, 2.33, 32.93], [0.45, 1.95, 30.85], [2.83, 4.32, 30.83], [-4.09, 10.36, 29.98], [-5.61, 8.83, 29.94], [-0.76, 3.28, 27.58], [1.59, 5.64, 27.64], [2.51, 3.83, 26.97], [1.03, 2.24, 26.68], [-2.21, 4.4, 48.9], [0.26, 6.87, 49.13], [1.16, 5.17, 48.25], [-0.36, 3.65, 48.18], [-3.42, 5.8, 46.06], [-1.04, 8.18, 46.11], [-0.15, 6.47, 45.14], [-1.68, 4.94, 45.14], [-2.11, 4.51, 43.07], [0.26, 6.88, 43.06], [1.14, 5.16, 42.08], [-0.39, 3.63, 42.09], [-3.42, 5.81, 40.01], [-1.04, 8.18, 40.0], [-0.16, 6.46, 39.02], [-1.69, 4.93, 39.04], [-2.11, 4.51, 36.96], [0.26, 6.88, 36.95], [1.14, 5.16, 35.97], [-0.39, 3.63, 35.98], [-3.42, 5.81, 33.91], [-1.04, 8.18, 33.9], [-0.16, 6.46, 32.92], [-1.69, 4.93, 32.93], [-2.06, 4.48, 30.85], [0.3, 6.86, 30.84], [1.14, 5.18, 29.79], [-0.38, 3.63, 29.73], [-3.36, 5.71, 27.89], [-1.05, 8.18, 27.9], [-0.21, 6.55, 26.78], [-1.71, 5.0, 26.74], [-4.81, 7.01, 48.9], [-2.35, 9.47, 49.13], [-1.45, 7.77, 48.25], [-2.96, 6.25, 48.18], [-6.02, 8.4, 46.06], [-3.64, 10.78, 46.11], [-2.75, 9.07, 45.14], [-4.28, 7.54, 45.14], [-4.72, 7.11, 43.07], [-2.34, 9.49, 43.06], [-1.46, 7.76, 42.08], [-2.99, 6.23, 42.09], [-6.02, 8.41, 40.01], [-3.64, 10.79, 40.0], [-2.77, 9.06, 39.02], [-4.29, 7.53, 39.04], [-4.72, 7.11, 36.96], [-2.34, 9.49, 36.95], [-1.46, 7.76, 35.97], [-2.99, 6.23, 35.98], [-6.02, 8.41, 33.91], [-3.64, 10.79, 33.9], [-2.77, 9.06, 32.92], [-4.29, 7.53, 32.93], [-4.72, 7.09, 30.88], [-2.34, 9.48, 30.86], [-1.46, 7.73, 29.95], [-2.98, 6.21, 29.94], [-6.08, 8.38, 27.9], [-3.66, 10.73, 27.92], [-2.88, 8.88, 27.01], [-4.4, 7.38, 26.96]], "relaxed_positions_A": [[-3.9, 3.9, 7.07], [-1.95, 5.85, 6.87], [-1.95, 5.85, 8.77], [-3.9, 5.85, 8.81], [-1.95, 3.9, 8.81], [-3.9, 3.9, 10.82], [-1.95, 5.85, 10.78], [-1.95, 5.85, 12.71], [-3.9, 5.85, 12.71], [-1.95, 3.9, 12.71], [-3.9, 3.9, 14.66], [-1.95, 5.85, 14.66], [-1.95, 5.85, 16.61], [-3.9, 5.85, 16.61], [-1.95, 3.9, 16.61], [-3.9, 3.9, 18.57], [-1.95, 5.85, 18.57], [-1.94, 5.88, 20.52], [-3.88, 5.81, 20.59], [-1.94, 3.86, 20.55], [-0.18, 7.93, 22.64], [-1.78, 5.79, 22.58], [-1.79, 5.55, 24.54], [-3.71, 5.96, 24.33], [-2.31, 3.56, 24.41], [-3.9, 7.81, 7.07], [-1.95, 9.75, 6.87], [-5.85, 5.85, 8.77], [-3.9, 9.75, 8.81], [-1.95, 7.8, 8.81], [-3.9, 7.8, 10.82], [-1.95, 9.75, 10.78], [-1.95, 9.76, 12.71], [-3.9, 9.76, 12.71], [-1.95, 7.8, 12.71], [-3.9, 7.8, 14.66], [-1.95, 9.76, 14.66], [-1.95, 9.76, 16.61], [-3.9, 9.76, 16.61], [-1.95, 7.8, 16.61], [-3.9, 7.8, 18.57], [-1.95, 9.76, 18.57], [-5.82, 5.9, 20.59], [-3.91, 9.84, 20.48], [-1.99, 7.77, 20.54], [-3.82, 7.88, 22.42], [-2.04, 9.72, 22.41], [-5.06, 6.76, 25.2], [-2.72, 9.82, 25.2], [-1.33, 7.22, 25.02], [-7.8, 7.81, 7.07], [-5.86, 9.75, 6.87], [1.95, 1.95, 8.77], [-0.0, 1.95, 8.81], [-5.85, 7.8, 8.81], [-7.8, 7.8, 10.82], [-5.85, 9.75, 10.78], [-5.85, 9.76, 12.71], [0.0, 1.95, 12.71], [-5.85, 7.8, 12.71], [0.0, 0.0, 14.66], [-5.85, 9.76, 14.66], [-5.85, 9.76, 16.61], [0.0, 1.95, 16.61], [-5.85, 7.8, 16.61], [0.0, 0.0, 18.57], [-5.85, 9.76, 18.57], [2.0, 2.0, 20.55], [-0.03, 1.85, 20.6], [-5.76, 7.84, 20.61], [-7.66, 7.74, 22.52], [2.06, 2.25, 22.52], [1.59, 2.19, 24.54], [-0.09, 2.07, 24.04], [-5.42, 8.33, 24.36], [0.0, 3.9, 7.07], [1.95, 5.85, 6.87], [-1.95, 1.95, 8.77], [-0.0, 5.85, 8.81], [1.95, 3.9, 8.81], [0.0, 3.9, 10.82], [1.95, 5.85, 10.78], [1.95, 5.85, 12.71], [0.0, 5.85, 12.71], [1.95, 3.9, 12.71], [0.0, 3.9, 14.66], [1.95, 5.85, 14.66], [1.95, 5.85, 16.61], [0.0, 5.85, 16.61], [1.95, 3.9, 16.61], [0.0, 3.9, 18.57], [1.95, 5.85, 18.57], [1.93, 5.84, 20.44], [-0.02, 5.85, 20.44], [1.84, 3.89, 20.37], [-0.08, 3.87, 22.25], [1.78, 5.58, 22.42], [1.85, 5.71, 24.19], [0.14, 5.08, 24.53], [2.53, 3.83, 24.76], [0.41, 1.77, 48.86], [2.87, 4.24, 49.1], [-4.03, 10.35, 48.21], [-5.55, 8.82, 48.15], [-0.81, 3.17, 46.03], [1.57, 5.55, 46.07], [2.46, 3.84, 45.11], [0.93, 2.31, 45.11], [0.5, 1.88, 43.03], [2.87, 4.25, 43.02], [-4.05, 10.33, 42.04], [-5.58, 8.8, 42.05], [-0.8, 3.18, 39.98], [1.57, 5.55, 39.97], [2.45, 3.83, 38.99], [0.92, 2.3, 39.0], [0.5, 1.88, 36.93], [2.87, 4.25, 36.91], [-4.05, 10.33, 35.94], [-5.58, 8.8, 35.95], [-0.8, 3.18, 33.87], [1.57, 5.55, 33.86], [2.45, 3.83, 32.88], [0.92, 2.3, 32.89], [0.47, 1.92, 30.8], [2.84, 4.3, 30.8], [-4.08, 10.33, 29.94], [-5.6, 8.8, 29.9], [-0.73, 3.24, 27.5], [1.62, 5.62, 27.6], [2.52, 3.79, 26.92], [1.06, 2.22, 26.62], [-2.2, 4.37, 48.86], [0.27, 6.84, 49.1], [1.17, 5.14, 48.21], [-0.35, 3.62, 48.15], [-3.41, 5.77, 46.03], [-1.03, 8.15, 46.07], [-0.14, 6.44, 45.11], [-1.67, 4.91, 45.11], [-2.1, 4.48, 43.03], [0.27, 6.85, 43.02], [1.15, 5.13, 42.04], [-0.38, 3.6, 42.05], [-3.4, 5.78, 39.98], [-1.03, 8.15, 39.97], [-0.15, 6.43, 38.99], [-1.68, 4.9, 39.0], [-2.1, 4.48, 36.93], [0.27, 6.85, 36.91], [1.15, 5.13, 35.94], [-0.38, 3.6, 35.95], [-3.4, 5.78, 33.87], [-1.03, 8.15, 33.86], [-0.15, 6.43, 32.88], [-1.68, 4.9, 32.89], [-2.04, 4.45, 30.8], [0.32, 6.83, 30.81], [1.16, 5.16, 29.73], [-0.36, 3.6, 29.68], [-3.34, 5.69, 27.86], [-1.03, 8.15, 27.87], [-0.18, 6.53, 26.73], [-1.69, 4.99, 26.73], [-4.8, 6.98, 48.86], [-2.33, 9.45, 49.1], [-1.43, 7.74, 48.21], [-2.95, 6.22, 48.15], [-6.01, 8.37, 46.03], [-3.63, 10.75, 46.07], [-2.74, 9.04, 45.11], [-4.27, 7.51, 45.11], [-4.7, 7.08, 43.03], [-2.33, 9.46, 43.02], [-1.45, 7.73, 42.04], [-2.98, 6.2, 42.05], [-6.0, 8.38, 39.98], [-3.63, 10.76, 39.97], [-2.75, 9.03, 38.99], [-4.28, 7.5, 39.0], [-4.7, 7.08, 36.93], [-2.33, 9.46, 36.91], [-1.45, 7.73, 35.94], [-2.98, 6.2, 35.95], [-6.0, 8.38, 33.87], [-3.63, 10.76, 33.86], [-2.75, 9.03, 32.88], [-4.28, 7.5, 32.89], [-4.71, 7.07, 30.83], [-2.33, 9.45, 30.83], [-1.44, 7.71, 29.92], [-2.97, 6.19, 29.91], [-6.07, 8.37, 27.84], [-3.64, 10.7, 27.89], [-2.86, 8.84, 26.98], [-4.39, 7.35, 26.93]], "largest_force_eV_per_A": 0.069}, "notes_on_the_results": {"known_limit": "The crystals have begun to react or mix, which the values include, where atoms have lost at least half of their shortest bonds to their own crystal and are bonded to the other: 2 O of SrTiO₃ (from Ti to In). Where a line on other endings gives only their values, their warnings weren't printed. Such an ending may have a field, charge in its bands, next to no gap or rearranged atoms, as about half of those in a test of junctions did.", "warnings": ["r²SCAN all but closes InN's gap, so its edges are less sure.", "The interface has rearranged, moving an atom of Ti in SrTiO₃ by 1.4 Å. The work includes that, and another search could end elsewhere."]}, "run_times": ["structure search with the learned potential PET-MAD and D3 (196 atoms): 588 s on 16 vCPUs (AMD EPYC).", "r²SCAN+rVV10 potentials and edges of a bulk crystal in our DFT code, 2 runs (4 to 5 atoms): 4 s each on 16 vCPUs (AMD EPYC).", "HSE06 band edges of a bulk crystal in our DFT code, 2 runs (4 to 5 atoms): 5 to 6 s each on 16 vCPUs (AMD EPYC, Intel Xeon).", "r²SCAN+rVV10 relaxation of a slab in our DFT code, 5 runs (96 to 196 atoms): 52 to 1,416 s each on 16 vCPUs (AMD EPYC, Intel Xeon).", "r²SCAN+rVV10 single point of a slab in our DFT code, 5 runs (96 to 196 atoms): 52 to 260 s each on 16 vCPUs (AMD EPYC, Intel Xeon)."]}